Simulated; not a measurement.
{"title": "Ordered monolayers of R–PO(OH)₂ (R = butyl) on bare β-Ga₂O₃(010), rebuilt into ridges", "method": "Plane-wave PAW DFT in VASP 6.6.1, at 0 K with no vibrations. rev-vdW-DF2 relaxed the structures, and r²SCAN+rVV10, optB88-vdW and BEEF-vdW are single points on those. The three vdW-DFs use VASP's recommended PAW datasets at 500 eV, and r²SCAN+rVV10 harder ones at 600 eV. The single points have real-space projectors, a dipole correction and on a metal a finer mesh of k-points than the relaxations. Smearing is Gaussian, of 0.15 eV on a metal and otherwise 0.03, and energies are extrapolated to none. At each density, rigid molecules with extended chains were packed from random starts, the learned potential PET-MAD-S with D3 relaxed and varied the best of those, and DFT relaxed the lowest few. The free molecule is the lowest of up to four conformers, with its chain extended. A second search on the potential began from the lowest arrangements of the heads and their protons that it had found with ethyl tails. Where a layer seemed to lie too high it had a further start, which was built from a like layer with another tail or on a like face, or came from a longer search on the potential.", "known_errors": "This kind of calculation missed our marks against measured monolayers, each of which was compared at its measured density, or else at the one with the lowest energy per molecule. For 33 layers the change of work function was off by 0.5 to 0.6 eV (69 to 87%, by the functional), mostly too negative, which is about as poor as guessing one value. Only 8 of those were measured from a clean face, and there rev-vdW-DF2 was off by 0.4 eV (56%). The tilts of 22 were off by 23° (109%), mostly too large. The thicknesses of 13 were off by 18%, and the densities of 18 by 19%, both mostly too small. The energies are unchecked. A second, harder search of 55 random layers found a packing over 0.1 eV lower for 3 of them, by up to 0.3 eV (16%). It moved their changes of work function, which depend strongly on the packing, by about 0.14 eV (12%) on average, and by up to 1.6 eV. Finer k-points moved 16 layers' energies by at most 0.02 eV (0.3% on average). The layer is a perfect crystal with at most three molecules in its cell, on a perfect face. So small a cell can space the heads unevenly, which overstates a layer's crowding. A real layer has disordered chains, domains and pinholes, and may rebuild the face, as thiolates do on Cu, Ag and Au by binding adatoms. The search started from the stated form of the head, with acidic protons free to move, so another form may be lower. No barrier to forming the layer, or to its falling apart, was calculated. The energies leave out the entropy that a gas loses on binding, and any solvent, so they don't by themselves say which density forms. ", "face": {"name": "bare β-Ga₂O₃(010), rebuilt into ridges", "made": "The slab was cut from the bulk crystal, with 6 planes, of which the lowest 2 are held. Its back is bare and relaxed. A wide search with a learned potential then found this form, in which a quarter of the top plane's Ga, each with two O, have moved on top of the rest, in rows, so that no Ga on that side has only three O. In rev-vdW-DF2, in our DFT code and a larger cell, it's 0.9 eV per nm² lower than the relaxed cut. It keeps the lattice constants of r²SCAN+rVV10, and was relaxed again in each layer's own cell.", "caveat": "A layer may bind the face as it was cut so much more strongly as to undo this form, which the search didn't try."}, "molecule": {"formula": "C₄H₁₁O₃P", "smiles": "OP(=O)(O)CCCC", "R": "butyl"}, "equation": "R–PO(OH)₂ → RPO₃H* + H*", "notation": "* marks what is on the face, and a negative energy is downhill from the clean face and the gas. The H* is on one of the face's anions. A tilt is from the face's normal, and the thickness runs from the clean face's highest atom to each molecule's highest, both other than H, and is averaged over the cell's molecules. The change of work function is that of the vacuum level over the face, against that under the slab. It leaves out band bending.", "layers": [{"molecules_per_nm²": 4.37, "area_per_molecule_Å²": 22.9, "molecules_in_the_cell": 3, "k_points": "2×3", "energy_of_the_equation_per_molecule_eV": {"rev-vdW-DF2": -3.1, "r²SCAN+rVV10": -3.53, "optB88-vdW": -3.41, "BEEF-vdW": -2.43}, "energy_per_area_in_rev-vdW-DF2_eV_per_nm²": -13.5, "change_of_work_function_eV": {"rev-vdW-DF2": -2.49, "r²SCAN+rVV10": -2.51, "optB88-vdW": -2.49, "BEEF-vdW": -2.44}, "tilt_of_each_tail_degrees": [44, 32, 46], "thickness_Å": 5.3, "gauche_bonds_within_the_cell's_tails": 0, "each_molecule's_bonds_to_the_face_Å": ["O–Ga 1.85, O–Ga 2.00, O–Ga 2.00", "O–Ga 1.83, O–Ga 1.88, O–Ga 2.02", "O–Ga 1.90, O–Ga 1.95, O–Ga 1.99"], "packings_relaxed_with_the_potential": 480, "DFT's_other_packings_above_it_eV_per_molecule": [0.05, 0.08, 0.09, 0.12, 0.26], "notes_on_the_results": {"doubts": ["Protons moved as it relaxed. In each cell the molecules have given 6 to the face, where by the equation they give 3. The values are of the relaxed structure.", "Protons have made water of 1 of the face's own O in each cell, which stays in the layer.", "One of the face's O has moved by 3.1 Å under the layer, and the values include that change of the face."]}}, {"molecules_per_nm²": 2.91, "area_per_molecule_Å²": 34.4, "molecules_in_the_cell": 2, "k_points": "2×3", "energy_of_the_equation_per_molecule_eV": {"rev-vdW-DF2": -3.68, "r²SCAN+rVV10": -4.19, "optB88-vdW": -3.99, "BEEF-vdW": -3.12}, "energy_per_area_in_rev-vdW-DF2_eV_per_nm²": -10.7, "change_of_work_function_eV": {"rev-vdW-DF2": -1.85, "r²SCAN+rVV10": -1.86, "optB88-vdW": -1.84, "BEEF-vdW": -1.79}, "tilt_of_each_tail_degrees": [68, 51], "thickness_Å": 3.8, "gauche_bonds_within_the_cell's_tails": 0, "each_molecule's_bonds_to_the_face_Å": ["O–Ga 1.90, O–Ga 1.97, O–Ga 1.98", "O–Ga 1.97, O–Ga 2.00, O–Ga 2.02"], "packings_relaxed_with_the_potential": 480, "DFT's_other_packings_above_it_eV_per_molecule": [0.0, 0.05], "notes_on_the_results": {"doubts": ["Protons moved as it relaxed. In each cell the molecules have given 4 to the face, where by the equation they give 2. The values are of the relaxed structure."]}}, {"molecules_per_nm²": 1.46, "area_per_molecule_Å²": 68.7, "molecules_in_the_cell": 1, "k_points": "2×3", "energy_of_the_equation_per_molecule_eV": {"rev-vdW-DF2": -4.17, "r²SCAN+rVV10": -4.84, "optB88-vdW": -4.47, "BEEF-vdW": -3.48}, "energy_per_area_in_rev-vdW-DF2_eV_per_nm²": -6.1, "change_of_work_function_eV": {"rev-vdW-DF2": -1.95, "r²SCAN+rVV10": -2.0, "optB88-vdW": -1.95, "BEEF-vdW": -1.93}, "tilt_of_each_tail_degrees": [70], "thickness_Å": 2.5, "gauche_bonds_within_the_cell's_tails": 0, "each_molecule's_bonds_to_the_face_Å": ["O–Ga 1.96, O–Ga 2.02, O–Ga 2.02, O–Ga 2.12"], "packings_relaxed_with_the_potential": 240, "DFT's_other_packings_above_it_eV_per_molecule": [0.0], "notes_on_the_results": {"doubts": ["Protons moved as it relaxed. In each cell the molecules have given 2 to the face, where by the equation they give 1. The values are of the relaxed structure.", "One of the face's Ga has moved by 1.3 Å under the layer, and the values include that change of the face."]}}], "between_the_densities": {"molecules_per_nm²_with_the_lowest_energy_per_molecule": {"rev-vdW-DF2": 1.46, "r²SCAN+rVV10": 1.46, "optB88-vdW": 1.46, "BEEF-vdW": 1.46}, "one_density_is_within_0.05_eV_of_the_lowest_in_every_method": true, "energy_of_each_added_molecule_eV": {"from 1.46 to 2.91 per nm²": {"rev-vdW-DF2": -3.2, "r²SCAN+rVV10": -3.5, "optB88-vdW": -3.5, "BEEF-vdW": -2.8}, "from 2.91 to 4.37 per nm²": {"rev-vdW-DF2": -1.9, "r²SCAN+rVV10": -2.2, "optB88-vdW": -2.2, "BEEF-vdW": -1.0}}, "note": "An added molecule's energy is a small difference between two layers, which magnifies their errors several times."}, "structure_of_one_layer": {"molecules_per_nm²": 4.37, "cell_Å": [[2.884, 11.854, 0.0], [-5.797, 0.0, 0.0], [0.0, 0.0, 36.0]], "atoms_Å": ["Ga -2.88 7.38 1.37 held", "Ga -0.05 4.48 1.37 held", "Ga 1.46 10.06 1.40 held", "Ga -4.38 1.80 1.40 held", "O -1.26 7.88 1.00 held", "O -1.66 3.98 1.00 held", "O 1.37 8.22 1.04 held", "O -4.30 3.64 1.04 held", "O -4.34 0.07 1.01 held", "O 1.42 11.79 1.01 held", "Ga -1.46 0.98 2.49 held", "Ga -1.47 10.88 2.49 held", "Ga -2.79 4.06 2.47 held", "Ga -0.13 7.80 2.47 held", "O 0.07 2.01 2.72 held", "O -2.99 9.85 2.72 held", "O -2.98 2.07 2.68 held", "O 0.05 9.79 2.68 held", "O 0.10 5.85 2.57 held", "O -3.03 6.01 2.57 held", "Ga -2.93 6.94 4.22", "Ga 0.00 4.92 4.20", "Ga 1.56 9.95 4.30", "Ga -4.45 1.89 4.25", "O -1.29 7.77 4.12", "O -1.63 4.09 4.10", "O 1.31 7.97 4.18", "O -4.23 3.89 4.14", "O -1.43 11.82 4.14", "O -1.49 0.02 4.13", "Ga -1.45 1.08 5.64", "Ga -1.44 10.83 5.73", "Ga -2.82 4.05 5.62", "Ga -0.14 7.83 5.68", "O 0.14 1.98 5.74", "O -3.02 2.09 5.67", "O 0.12 9.76 5.72", "O 0.08 5.91 5.74", "O -2.97 5.97 5.78", "Ga -2.89 6.93 7.39", "Ga 0.01 4.86 7.26", "Ga 1.60 9.98 7.40", "Ga -4.46 1.84 7.28", "O -1.28 7.81 7.27", "O -1.58 3.98 7.17", "O -1.24 11.84 7.26", "Ga -2.75 3.88 8.63", "Ga -3.04 0.88 10.17", "Ga -2.08 6.10 10.59", "Ga -0.12 7.97 8.84", "O -4.22 3.85 7.24", "O 0.06 5.90 8.82", "O -3.01 5.77 8.89", "O 1.39 8.01 7.44", "O -3.04 9.91 5.83", "O -1.60 0.07 7.22", "O -3.18 2.07 8.78", "O -0.14 2.07 8.59", "O 0.08 9.88 8.68", "O -1.68 7.88 10.06", "O -0.16 2.59 11.15", "P -1.53 3.02 11.58", "O -2.10 4.10 10.51", "O -2.62 1.90 11.67", "C -1.60 3.76 13.23", "C -2.97 3.70 13.90", "C -3.01 4.54 15.18", "C -4.36 4.46 15.89", "H -0.03 2.22 9.61", "H -0.83 3.23 13.81", "H -1.24 4.80 13.13", "H -3.22 2.65 14.14", "H -3.75 4.05 13.20", "H -2.79 5.60 14.91", "H -2.20 4.22 15.86", "H -4.58 3.42 16.20", "H -5.18 4.79 15.23", "H -4.38 5.09 16.80", "O -2.99 10.03 9.01", "P -3.05 11.02 10.20", "O -1.68 11.74 10.36", "O -4.24 11.98 10.01", "C -3.32 10.28 11.82", "C -3.14 11.33 12.94", "C -4.27 11.28 13.97", "C -4.05 12.25 15.14", "H -0.81 1.35 8.47", "H -4.35 9.89 11.78", "H -2.65 9.41 11.94", "H -3.09 12.35 12.52", "H -2.17 11.17 13.44", "H -4.38 10.26 14.37", "H -5.22 11.53 13.46", "H -3.97 13.28 14.79", "H -3.13 12.01 15.69", "H -4.89 12.21 15.86", "O -4.81 7.91 10.49", "P -4.93 6.91 11.66", "O -6.19 6.00 11.55", "O -3.59 6.10 11.74", "C -5.04 7.61 13.32", "C -6.37 8.22 13.76", "C -6.45 8.31 15.29", "C -7.77 8.90 15.79", "H -0.73 10.36 8.38", "H -4.81 6.73 13.95", "H -4.20 8.31 13.47", "H -7.20 7.60 13.39", "H -6.50 9.22 13.31", "H -5.61 8.91 15.67", "H -6.32 7.29 15.70", "H -8.63 8.30 15.44", "H -7.91 9.93 15.42", "H -7.80 8.93 16.89", "H -2.41 8.47 9.73", "H 0.99 5.78 9.16", "H 0.23 11.93 7.36"]}, "run_times": ["rev-vdW-DF2 relaxation of a molecule in VASP, with the learned potential PET-MAD-S choosing the steps, 4 runs (19 atoms): 325 to 1,616 s each on 32 vCPUs (AMD EPYC).", "single points of a molecule in VASP, in rev-vdW-DF2, optB88-vdW, BEEF-vdW (19 atoms): 177 s on 32 vCPUs (Intel Xeon).", "single points of a molecule in VASP, in r²SCAN+rVV10 (19 atoms): 283 s on 32 vCPUs (AMD EPYC).", "search over packings with the learned potential PET-MAD-S and D3, 69 runs (86 to 117 atoms): 640 to 2,286 s each on 32 vCPUs (AMD EPYC, Intel Xeon).", "rev-vdW-DF2 relaxation in VASP, with the learned potential PET-MAD-S choosing the steps, 15 runs (60 to 117 atoms): 394 to 6,577 s each on 32 vCPUs (AMD EPYC, Intel Xeon).", "single points in VASP, in rev-vdW-DF2, optB88-vdW, BEEF-vdW, 4 runs (60 to 117 atoms): 728 to 1,452 s each on 32 vCPUs (AMD EPYC, Intel Xeon).", "single points in VASP, in r²SCAN+rVV10, 4 runs (60 to 117 atoms): 1,854 to 4,799 s each on 32 vCPUs (AMD EPYC, Intel Xeon).", "single points in VASP, in rev-vdW-DF2, with spin, 3 runs (79 to 117 atoms): 568 to 582 s each on 32 vCPUs (AMD EPYC).", "search over packings with the learned potential PET-MAD-S and D3, 35 runs (73 to 79 atoms): 227 to 608 s each on 16 vCPUs (AMD EPYC, Intel Xeon)."]}